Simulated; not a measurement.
{"property": "how strain changes a point defect's energies", "host": "silicon", "formula": "Si", "defect": "B on a site of Si paired with an interstitial F", "symbol": "B_Si–F_i", "method": "Plane-wave PAW DFT, in a supercell of 256 sites with one k-point away from Γ, Gaussian smearing of 0.01 eV and no symmetry, at 0 K and without vibrations, dispersion or spin–orbit coupling. Each charge starts from its own lowest site, structure and spin, which a search of many sites, rebonded shapes and random moves had found in r²SCAN and HSE06, without strain and with an older build. HSE06 relaxed the atoms to 0.005 eV/Å without strain, and to 0.01 at each strain of the series. DD-r²SCAN and r²SCAN each moved the atoms again, without strain. Each method has its own lattice and elastic constants, and its cutoff's middle is 510 eV in HSE06, 570 eV in DD-r²SCAN and 570 eV in r²SCAN. DD-r²SCAN is a dielectric-dependent global hybrid on r²SCAN, whose 8.5% of exact exchange is the inverse of r²SCAN's optical permittivity. G₀W₀ gives only the slope of the host's gap, on r²SCAN's orbitals and lattice and among 6×6×6 k-points, and warned that its gap or screening isn't converged. Each relaxed cell was searched for lower electronic states. A strained one starts from the unstrained structure and magnetic order, so another form may come lower under strain. Dipoles come from the stress less the perfect supercell's, averaged over the defect's own symmetry.", "known_error": "Against measurements, and as a share of their mean size, HSE06 missed the volumes of 12 dopants in Si, Ge, GaAs and diamond by 20% on average, the pressure shifts of 16 levels in Si, Ge, GaAs and InP by 19%, and the traceless dipoles of 6 defects in Si and diamond by 26%, with every clear sign right. Most of those levels' shifts are largely the band's own. No other host was checked, and so no oxide or nitride.", "definitions": "Strain and stress are positive in tension. The conventional cell's a lies along x and its b in the plane of x and y, and tensors are listed as xx, yy, zz, yz, xz and xy. The elastic dipole is minus the formation energy's slope in the strain, with the atoms' chemical potentials fixed. The relaxation volume is that energy's slope in the pressure, where 1 Å³ is 6.24 meV/GPa. It's the crystal's change of volume at a fixed number of sites. An atom's listed neighbours are only its nearest, and may leave out bonds that are over about a tenth longer. Under biaxial strain the crystal is a film on the named plane with a free face, and under uniaxial stress a bar along the named direction with free sides, both by linear elasticity. Slopes are for the printed orientation under each equivalent plane or direction. The series takes at each sign the one that lowers the energy most, as if the defect could turn.", "notes": [], "host_crystal": {"space_group": "Fd-3m", "a_b_c_Å": {"HSE06": [5.439, 5.439, 5.439], "DD-r²SCAN": [5.438, 5.438, 5.438], "r²SCAN": [5.444, 5.444, 5.444]}, "volume_per_atom_Å3": {"HSE06": 20.11, "DD-r²SCAN": 20.1, "r²SCAN": 20.17}, "bulk_modulus_GPa": {"HSE06": 98, "DD-r²SCAN": 99, "r²SCAN": 97}, "elastic_constants_in_HSE06_GPa": {"C11": 169, "C12": 63, "C44": 81}, "band_gap_eV": {"HSE06": 1.14, "DD-r²SCAN": 1.13, "r²SCAN": 0.77}, "gap_under_pressure_meV_per_GPa": {"HSE06": -17.8, "DD-r²SCAN": -17.0, "r²SCAN": -17.7, "G₀W₀": -15.4}}, "states": [{"charge": 0, "net_spin_μB": 0, "structure_in_HSE06": {"point_group_within_0.04_Å": "m", "in_words": "One F lies between the sites, with 2 Si at 1.73 to 1.77 Å. One B has 4 Si at 2.00 to 2.09 Å, and lies on a site of Si, which in the perfect crystal has 4 neighbours at a mean 2.35 Å. One Si has 1 F at 1.77 Å, 1 B at 2.00 Å and 2 Si at 2.37 Å, and lies 0.66 Å from a site of Si, which in the perfect crystal has 4 neighbours at a mean 2.35 Å. The host's other largest moves are Si by 0.54 Å.", "nearest_atoms_Å": ["Si -0.77 0.04 -0.04", "F 0.10 -1.05 1.05", "B 0.67 1.02 -1.02", "Si 1.03 -2.09 2.09", "Si -0.52 2.21 -2.21", "Si 1.88 2.15 0.25", "Si 1.88 -0.25 -2.15", "Si -2.04 -1.70 -1.03", "Si -2.04 1.03 1.70"]}, "Bader_charges_and_volumes_in_HSE06": "F -0.98 e and 13.1 Å³; B -1.63 e and 17.7 Å³; Si +0.96 e and 14.8 Å³", "elastic_dipole_eV": {"HSE06": [-3.6, -2.8, -2.8, -4.3, 4.3, -4.3], "DD-r²SCAN": [-3.7, -2.8, -2.8, -4.4, 4.4, -4.4], "r²SCAN": [-3.6, -2.7, -2.7, -4.3, 4.4, -4.4]}, "relaxation_volume_Å3": {"HSE06": -5.0, "DD-r²SCAN": -5.0, "r²SCAN": -5.0}, "slopes_of_the_formation_energy": {"meV_per_%_of_biaxial_strain": {"(0 0 1), (0 1 0)": {"HSE06": 44, "DD-r²SCAN": 45, "r²SCAN": 44}, "(1 0 0)": {"HSE06": 29, "DD-r²SCAN": 29, "r²SCAN": 28}}, "meV_per_%_of_strain_under_uniaxial_stress": {"[1 1 0], [1 0 -1]": {"HSE06": 67, "DD-r²SCAN": 68, "r²SCAN": 67}, "[1 -1 0], [1 0 1]": {"HSE06": -26, "DD-r²SCAN": -26, "r²SCAN": -26}, "[0 1 1]": {"HSE06": 59, "DD-r²SCAN": 60, "r²SCAN": 59}, "[0 1 -1]": {"HSE06": -32, "DD-r²SCAN": -33, "r²SCAN": -33}}}}], "agreement_of_the_methods": "Each of the defect's volumes and slopes has 3 methods. Of the 7 that aren't close to zero, they agree on every sign, and their range is a median 2% of the largest size.", "series_in_HSE06": {"hydrostatic_pressure": {"volume_change_%": [-1.5, 0.0, 1.5], "pressure_GPa": [1.52, 0.0, -1.42], "band_gap_eV": [1.109, 1.136, 1.162], "charge_0": {"change_in_formation_energy_meV": [-48, 0, 44], "mean_distance_from_F_to_its_2_nearest_Si_Å": [1.747, 1.751, 1.756], "mean_distance_from_B_to_its_4_nearest_Si_Å": [2.05, 2.062, 2.075]}}, "biaxial_strain_on_(0 0 1)_unless_another_is_named": {"strain_%": [-2.0, -1.0, 0.0, 1.0, 2.0], "stress_GPa": [-3.92, -1.9, 0.0, 1.8, 3.49], "volume_change_per_unit_strain": 1.26, "band_gap_eV": [0.89, 1.015, 1.136, 0.965, 0.8], "charge_0": {"plane": ["(0 0 1)", "(0 0 1)", null, "(1 0 0)", "(1 0 0)"], "change_in_formation_energy_meV": [-95, -46, 0, 27, 51], "mean_distance_from_F_to_its_2_nearest_Si_Å": [1.745, 1.748, 1.751, 1.756, 1.76], "mean_distance_from_B_to_its_4_nearest_Si_Å": [2.041, 2.052, 2.062, 2.072, 2.082]}}, "uniaxial_stress_along_[1 1 0]_unless_another_is_named": {"strain_%": [-1.0, 0.0, 1.0], "stress_GPa": [-1.76, 0.0, 1.7], "volume_change_per_unit_strain": 0.59, "band_gap_eV": [1.027, 1.136, 1.048], "charge_0": {"direction": ["[1 1 0]", null, "[0 1 -1]"], "change_in_formation_energy_meV": [-67, 0, -33], "mean_distance_from_F_to_its_2_nearest_Si_Å": [1.752, 1.751, 1.756], "mean_distance_from_B_to_its_4_nearest_Si_Å": [2.058, 2.062, 2.066]}}}, "run_times": ["HSE06 relaxation and search for lower states of the perfect supercell, in the DFT code (256 atoms): 48 s on one H200.", "HSE06 relaxation and search for lower states, in the DFT code (257 atoms): 54 s on one H200.", "HSE06 relaxations and searches for lower states under strain of the perfect supercell, in the DFT code, 4 runs (256 atoms): 83 to 147 s each on one H200.", "HSE06 relaxations and searches for lower states under strain of the perfect supercell, in the DFT code (256 atoms): 84 s on one H100.", "HSE06 relaxations and searches for lower states under strain, in the DFT code (257 atoms): 363 s on one H200.", "DD-r²SCAN relaxation and search for lower states of the perfect supercell, in the DFT code (256 atoms): 62 s on one H200.", "DD-r²SCAN relaxation and search for lower states, in the DFT code (257 atoms): 73 s on one H100.", "r²SCAN relaxation and search for lower states of the perfect supercell, in the DFT code (256 atoms): 229 s on 16 vCPUs (AMD EPYC).", "r²SCAN relaxation and search for lower states, in the DFT code (257 atoms): 286 s on 16 vCPUs (AMD EPYC)."]}